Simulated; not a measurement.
{"material": "P-3m1 Sb₂Te(0001) on Pmna PdP₂O₆(210)", "family": "metals on semiconductors and insulators", "design": {"substrate": "PdP2O6", "film": "Sb2Te", "fit": 1}, "method": "One abrupt interface between two stoichiometric slabs in vacuum, at 0 K, with the film strained to the substrate. Indices are on the axes of each space group's standard setting. Each crystal was relaxed beforehand in r²SCAN+rVV10 in VASP. The learned potential PET-MAD ranked its faces and endings, and with D3 chose the arrangement, and but for magnetic metals and some other magnets set the film's thinning and inner displacements and each slab's far face, which DFT holds as they are. r²SCAN+rVV10 in our DFT code (PAW, 480 eV, dipole correction) relaxed up to 6 Å on each side of the interface, and the same atoms of each slab alone, for up to three pairs of endings. The values are those of the pair with the highest work of separation less the cost of its two cuts, which is the potential's less what the bare slabs gain in DFT. Band edges are those of the unstrained bulk crystals in HSE06, plus any spin–orbit shift from r²SCAN in VASP, lined up by the atoms' potentials in each slab's middle, and followed to the interface along any field there.", "check_against_measurements": {"summary": "The barriers were compared with published measurements on 249 pairs, whatever face was measured and with a pair's two barriers related by its measured gap, and were 0.45 eV off for electrons and 0.53 for holes (root mean square), with the largest misses on wide gaps. Their differences between two substrates under one metal beat predicting none, though for electrons only narrowly without the gaps of over 5 eV, but those between two metals on one substrate didn't: they were 0.44 eV off against 0.38, though 70% of those measured at 0.2 eV or more had the right sign. The works were compared with those of 62 pairs, mostly from liquid drops on ceramics or glass and then raised by 28% (the median by which the solid metals' calculated surface energies exceed their liquids' measured surface tensions), and were 0.76 J/m² too high on average, most of all on nitrides, SiC and diamond, and their differences were worse than predicting none (1.04 against 0.54 J/m²). The dipole is unchecked. Where two metals' barriers were calculated to differ by 0.65 eV or more, the measured difference was typically a third of that, so a ranking of metals is the calculation's, and may not hold in real contacts. The 25 electron barriers that were calculated at 0.6 eV or less, with 1.5 eV or more for holes, were 0.5 eV too low on average. About a fifth of the library was added after this comparison: most of its magnets, ordered alloys and semimetals, every crystal of over 24 atoms, and those with Pr, Nd or a noble gas. Eleven electron barriers with those metals, seven of them Cr's, were then 0.77 eV off, or 0.43 without Cr on BN, which was 2.2 eV too low. Three more were stopped unfinished.", "properties": {"electron barrier": {"bar": "missed, with an error in a change of substrate of 0.63 eV, against a bar of 0.40 and 1.31 for predicting no change", "least_change_taken_as_resolved": "0.65 eV"}, "hole barrier": {"bar": "missed, with an error in a change of substrate of 0.80 eV, against a bar of 0.40 and 1.71 for predicting no change", "least_change_taken_as_resolved": "0.8 eV"}}, "failed": {"a barrier's change between two metals on one substrate": "an error of 0.44 eV, against a bar of 0.40 and 0.38 for predicting no change", "work of separation": "an error in a change of 1.04 J/m², against a bar of 0.45 and 0.54 for predicting no change"}}, "known_limit": "Against measurements of liquid metals on crystals with a gap, this method's works of separation did worse than predicting no change. They are those of ideal, clean faces, and can be many times the measured ones, above all on diamond, SiC and nitrides.", "warnings": ["Nothing tests how far the two crystals would react in time, or whether this interface could be grown. Other faces, endings or oxygen contents can give very different values."], "caution": "Some of these results are doubtful; see the notes after them.", "substrate": {"formula": "PdP2O6", "space_group": "Pmna", "lattice_lengths_A": [12.543, 4.456, 4.148], "face": "(210)", "cells_in_the_ending": 1, "outer_planes_before_relaxing": "O₂, P₂O₂ at 1.3 Å, Pd₂O₄ at 1.9 Å, P₂O₂ at 2.4 Å", "on_the_relaxed_bare_face": "each element's outermost atom lies at a depth of 0.0 Å for O, 1.3 Å for P and 1.9 Å for Pd", "hse06_gap_eV": 3.95, "r2scan_rvv10_gap_without_spin_orbit_coupling_eV": 2.23, "spin_orbit_coupling_included": true, "bare_ionisation_energy_eV": 9.08, "bare_electron_affinity_eV": 5.13}, "film": {"formula": "Sb2Te", "space_group": "P-3m1", "lattice_lengths_A": [4.316, 4.316, 17.768], "face": "(0001)", "cells_in_the_ending": 1, "outer_planes_before_relaxing": "Sb, Sb at 1.5 Å", "on_the_relaxed_bare_face": "each element's outermost atom lies at a depth of 0.0 Å for Sb and 8.0 Å for Te", "note": "The lattice lengths are the unstrained crystal's, and the bare levels the strained film's.", "bare_work_function_eV": 4.35}, "fit": "4 cells of Sb₂Te(0001) on 1 of PdP₂O₆(210), with [11-20] along [001], in 63.8 Å² and 126 atoms; the film is strained by +2.9% and −3.9% in the plane and +1.1% along its normal", "values": {"electron_barrier_eV": 2.26, "hole_barrier_eV": 1.7, "work_of_separation_J_per_m2": 0.83, "shortest_distance_across_A": 2.63, "interface_dipole_eV": -3.04}, "standard_errors": {}, "definitions": {"electron_barrier_eV": "The substrate's conduction edge less the Fermi level.", "hole_barrier_eV": "The Fermi level less the substrate's valence edge.", "work_of_separation_J_per_m2": "The energy to part the interface into two relaxed slabs, with the film still strained.", "shortest_distance_across_A": "The shortest distance between an atom of the substrate and one of the film.", "interface_dipole_eV": "How far joining raises the film's levels against the substrate's, from where a common vacuum level puts them."}, "search": ["the learned potential PET-MAD, with D3's dispersion, relaxed 32 placings of 2 pairs of endings, and has a work of separation of 0.93 J/m² for this one", "PdP₂O₆ ends, before relaxing and in one cell of its face, in O₂, P₂O₂ at 1.3 Å, Pd₂O₄ at 1.9 Å, P₂O₂ at 2.4 Å", "Sb₂Te ends, before relaxing and in one cell of its face, in Sb, Sb at 1.5 Å"], "other_endings": ["in the same DFT with Sb₂Te ending in Te, Sb at 1.7 Å, which ranks 0.11 J/m² behind: electron barrier 1.90 eV, hole barrier 2.05 eV, dipole −2.56 eV and work of separation 0.72 J/m², with a bare work function of 4.48 eV for Sb₂Te and Te–Pd nearest across (its joined cell's furthest atom, of Te, moved 0.64 Å; less sure, for a field in a slab and states deep in a bare slab's gap)"], "bonding": "shortest distance across 2.63 Å (Sb–Pd, the film's atom first); contacts within 1.17 times their covalent radii and 0.7 Å of both atoms' shortest: Sb–Pd 3.1 per nm² at 2.63 Å", "structure": {"cell_A": [[4.148, 0.0, 0.0], [0.0, 15.387, 0.0], [0.0, 0.0, 48.0]], "symbols": "O O O O P P O O Pd Pd O O P P O O O O O O O O P P O O Pd Pd O O P P O O O O O O O O P P O O Pd Pd O O P P O O O O O O O O P P O O Pd Pd O O P P O O O O O O O O P P O O Pd Pd O O P P O O O O Te Sb Te Sb Te Sb Sb Sb Sb Te Sb Te Sb Te Sb Sb Sb Sb Te Sb Te Sb Te Sb Sb Sb Sb Te Sb Te Sb Te Sb Sb Sb Sb", "substrate_atoms": 90, "positions_from_the_learned_potential_A": [[3.64, 0.17, 6.57], [2.58, 7.86, 6.57], [1.21, 1.7, 7.75], [0.87, 9.4, 7.75], [0.17, 0.47, 7.82], [1.91, 8.16, 7.83], [0.95, 14.75, 8.54], [1.13, 7.06, 8.55], [0.11, 12.96, 8.43], [1.98, 5.27, 8.42], [3.36, 11.15, 8.36], [2.87, 3.46, 8.34], [4.01, 9.88, 8.87], [2.22, 2.19, 8.86], [2.92, 8.75, 8.97], [3.31, 1.06, 8.97], [3.36, 13.36, 10.2], [2.87, 5.66, 10.2], [0.62, 9.95, 10.17], [1.46, 2.27, 10.16], [1.03, 14.58, 11.47], [1.04, 6.88, 11.47], [0.0, 13.37, 11.48], [2.07, 5.68, 11.48], [0.77, 12.16, 11.9], [1.3, 4.47, 11.91], [4.11, 10.34, 12.0], [2.12, 2.65, 12.0], [3.38, 8.48, 12.18], [2.84, 0.79, 12.18], [0.0, 7.28, 12.61], [2.07, 14.97, 12.61], [3.11, 6.07, 12.62], [3.11, 13.76, 12.62], [3.38, 10.8, 13.83], [2.84, 3.11, 13.83], [0.77, 7.27, 13.9], [1.31, 14.96, 13.9], [1.04, 12.0, 15.11], [1.04, 4.3, 15.11], [0.0, 10.79, 15.11], [2.07, 3.1, 15.11], [0.77, 9.58, 15.54], [1.31, 1.89, 15.54], [0.0, 7.74, 15.68], [2.07, 0.05, 15.68], [3.38, 5.9, 15.82], [2.84, 13.6, 15.82], [0.0, 4.7, 16.25], [2.07, 12.39, 16.25], [3.11, 3.49, 16.25], [3.11, 11.18, 16.25], [3.38, 8.22, 17.46], [2.84, 0.53, 17.46], [0.77, 4.69, 17.53], [1.31, 12.38, 17.53], [1.04, 9.42, 18.74], [1.04, 1.72, 18.74], [0.0, 8.21, 18.74], [2.07, 0.52, 18.74], [0.75, 6.99, 19.2], [1.32, 14.69, 19.2], [4.15, 5.13, 19.3], [2.08, 12.82, 19.3], [3.34, 3.31, 19.32], [2.88, 11.0, 19.31], [4.12, 2.15, 19.87], [2.1, 9.85, 19.86], [3.11, 0.92, 19.89], [3.11, 8.61, 19.89], [3.44, 5.44, 21.14], [2.79, 13.13, 21.14], [0.65, 2.29, 21.18], [1.43, 9.99, 21.18], [0.99, 6.88, 22.32], [1.08, 14.58, 22.32], [0.02, 5.61, 22.43], [2.06, 13.31, 22.43], [0.81, 4.54, 23.11], [1.27, 12.24, 23.12], [0.27, 2.6, 23.29], [1.81, 10.29, 23.29], [3.5, 0.82, 23.23], [2.72, 8.51, 23.22], [0.1, 14.94, 23.53], [1.98, 7.25, 23.52], [3.16, 13.78, 23.47], [3.06, 6.08, 23.47], [0.8, 14.84, 24.84], [1.28, 7.15, 24.84], [3.1, 2.99, 41.43], [1.03, 4.32, 39.75], [3.1, 5.68, 37.77], [3.1, 3.23, 35.83], [1.03, 4.53, 34.13], [3.1, 5.73, 31.52], [3.1, 3.2, 30.0], [1.06, 4.56, 27.79], [3.14, 5.84, 26.33], [1.03, 14.53, 41.43], [3.1, 0.47, 39.75], [1.03, 1.84, 37.77], [1.03, 14.77, 35.83], [3.1, 0.69, 34.13], [1.03, 1.89, 31.52], [1.01, 14.76, 29.99], [2.92, 0.85, 27.45], [0.78, 2.27, 25.89], [3.1, 10.68, 41.43], [1.03, 12.01, 39.75], [3.1, 13.38, 37.77], [3.1, 10.93, 35.83], [1.03, 12.23, 34.13], [3.1, 13.43, 31.52], [3.1, 10.89, 30.0], [1.01, 12.26, 27.79], [3.06, 13.54, 26.33], [1.03, 6.84, 41.43], [3.1, 8.17, 39.75], [1.03, 9.53, 37.77], [1.03, 7.08, 35.83], [3.1, 8.38, 34.13], [1.03, 9.58, 31.52], [1.04, 7.07, 29.99], [3.31, 8.55, 27.44], [1.29, 9.97, 25.89]], "relaxed_positions_A": [[3.64, 0.17, 6.57], [2.58, 7.86, 6.57], [1.21, 1.7, 7.75], [0.87, 9.4, 7.75], [0.17, 0.47, 7.82], [1.91, 8.16, 7.83], [0.95, 14.75, 8.54], [1.13, 7.06, 8.55], [0.11, 12.96, 8.43], [1.98, 5.27, 8.42], [3.36, 11.15, 8.36], [2.87, 3.46, 8.34], [4.01, 9.88, 8.87], [2.22, 2.19, 8.86], [2.92, 8.75, 8.97], [3.31, 1.06, 8.97], [3.36, 13.36, 10.2], [2.87, 5.66, 10.2], [0.62, 9.95, 10.17], [1.46, 2.27, 10.16], [1.03, 14.58, 11.47], [1.04, 6.88, 11.47], [0.0, 13.37, 11.48], [2.07, 5.68, 11.48], [0.77, 12.16, 11.9], [1.3, 4.47, 11.91], [4.11, 10.34, 12.0], [2.12, 2.65, 12.0], [3.38, 8.48, 12.18], [2.84, 0.79, 12.18], [0.0, 7.28, 12.61], [2.07, 14.97, 12.61], [3.11, 6.07, 12.62], [3.11, 13.76, 12.62], [3.38, 10.8, 13.83], [2.84, 3.11, 13.83], [0.77, 7.27, 13.9], [1.31, 14.96, 13.9], [1.04, 12.0, 15.11], [1.04, 4.3, 15.11], [0.0, 10.79, 15.11], [2.07, 3.1, 15.11], [0.77, 9.58, 15.54], [1.31, 1.89, 15.54], [0.0, 7.74, 15.68], [2.07, 0.05, 15.68], [3.38, 5.9, 15.82], [2.84, 13.6, 15.82], [0.0, 4.7, 16.25], [2.07, 12.39, 16.25], [3.11, 3.49, 16.25], [3.11, 11.18, 16.25], [3.38, 8.22, 17.46], [2.84, 0.53, 17.46], [0.77, 4.69, 17.53], [1.31, 12.38, 17.53], [1.04, 9.42, 18.74], [1.04, 1.72, 18.74], [0.0, 8.21, 18.74], [2.07, 0.52, 18.74], [0.75, 6.99, 19.19], [1.33, 14.68, 19.19], [4.13, 5.13, 19.29], [2.09, 12.82, 19.28], [3.34, 3.31, 19.32], [2.89, 11.0, 19.32], [4.12, 2.15, 19.86], [2.1, 9.85, 19.86], [3.11, 0.91, 19.9], [3.11, 8.61, 19.9], [3.38, 5.45, 21.1], [2.84, 13.14, 21.1], [0.67, 2.28, 21.17], [1.4, 9.97, 21.17], [0.95, 6.88, 22.28], [1.12, 14.57, 22.28], [-0.03, 5.62, 22.38], [2.1, 13.31, 22.38], [0.77, 4.54, 23.05], [1.3, 12.23, 23.05], [0.25, 2.59, 23.25], [1.82, 10.28, 23.25], [3.53, 0.8, 23.17], [2.69, 8.5, 23.17], [0.13, 14.93, 23.49], [1.94, 7.24, 23.49], [3.2, 13.77, 23.43], [3.02, 6.08, 23.44], [0.84, 14.85, 24.79], [1.23, 7.16, 24.79], [3.11, 2.84, 41.66], [1.03, 4.17, 39.98], [3.11, 5.54, 38.0], [3.11, 3.08, 36.06], [1.03, 4.38, 34.36], [3.11, 5.58, 31.75], [3.11, 3.05, 30.2], [1.07, 4.66, 27.83], [3.18, 5.94, 26.33], [1.03, 14.38, 41.66], [3.11, 0.32, 39.98], [1.03, 1.69, 38.0], [1.03, 14.62, 36.06], [3.11, 0.54, 34.36], [1.03, 1.74, 31.75], [1.02, 14.59, 30.23], [2.82, 1.0, 27.31], [0.72, 2.4, 25.83], [3.11, 10.53, 41.66], [1.03, 11.86, 39.98], [3.11, 13.23, 38.0], [3.11, 10.78, 36.06], [1.03, 12.08, 34.36], [3.11, 13.28, 31.75], [3.1, 10.75, 30.2], [0.99, 12.35, 27.83], [3.03, 13.63, 26.33], [1.03, 6.69, 41.66], [3.11, 8.02, 39.98], [1.03, 9.38, 38.0], [1.03, 6.93, 36.06], [3.11, 8.23, 34.36], [1.03, 9.43, 31.75], [1.04, 6.9, 30.23], [3.4, 8.7, 27.31], [1.35, 10.09, 25.83]], "largest_force_eV_per_A": 0.048}, "notes_on_the_results": {"warnings": ["Alone, the slab of PdP₂O₆ has states deep in its gap, as a face that isn't fully reconstructed does. Its bare levels, the dipole and the work may therefore be far from a real surface's, and so may the line-up where the crystals hardly bond.", "Sb₂Te has few states at its Fermi level, which its faces, strain or doping can therefore move, and it's calculated without spin–orbit coupling."]}, "run_times": ["structure search with the learned potential PET-MAD and D3 (126 atoms): 616 s on 16 vCPUs (AMD EPYC).", "r²SCAN+rVV10 potentials and edges of a bulk crystal in our DFT code (18 atoms): 9 s on 16 vCPUs (AMD EPYC).", "HSE06 band edges of a bulk crystal in our DFT code (18 atoms): 20 s on 16 vCPUs (Intel Xeon).", "r²SCAN+rVV10 relaxation of a slab in our DFT code, 5 runs (36 to 126 atoms): 27 to 293 s each on 16 vCPUs (AMD EPYC).", "r²SCAN+rVV10 single point of a slab in our DFT code, 2 runs (126 atoms): 486 to 614 s each on 60 vCPUs (Intel Xeon).", "r²SCAN+rVV10 single point of a slab in our DFT code, 3 runs (36 to 90 atoms): 98 to 226 s each on 16 vCPUs (AMD EPYC)."]}